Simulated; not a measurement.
{"material": "F-43m AgI(110) on F-43m AlAs(110)", "family": "junctions of semiconductors and insulators", "design": {"substrate": "AlAs", "film": "AgI", "fit": 1}, "method": "One abrupt interface between two stoichiometric slabs in vacuum, at 0 K, with the film strained to the substrate. Indices are on the axes of each space group's standard setting. Each crystal was relaxed beforehand in r²SCAN+rVV10 in VASP. The learned potential PET-MAD ranked its faces and endings, and with D3 chose the arrangement, and but for magnetic metals and some other magnets set the film's thinning and inner displacements and each slab's far face, which DFT holds as they are. r²SCAN+rVV10 in our DFT code (PAW, 480 eV, dipole correction) relaxed up to 6 Å on each side of the interface, and the same atoms of each slab alone, for up to three pairs of endings. The values are those of the pair with the highest work of separation less the cost of its two cuts, which is the potential's less what the bare slabs gain in DFT. Band edges are those of the unstrained bulk crystals in HSE06, plus any spin–orbit shift from r²SCAN in VASP, lined up by the atoms' potentials in each slab's middle, and followed to the interface along any field there.", "check_against_measurements": {"summary": "The valence offsets were compared with published measurements on 103 pairs, whatever face was measured, and the conduction offsets on 40, many of them derived from measured gaps. They were 0.91 and 0.93 eV off (root mean square). Half of the valence offsets were within 0.38 eV, but 19 missed by over 1 eV, and the worst by 3.9 eV. Sorted afterwards, those with a face that is said to be made neutral by a partly filled plane, or with a warning of a field, did no better than predicting no change, and those with a gap of over 6 eV were about 1.2 eV off. The work and the dipole are unchecked. About a fifth of the library was added after this comparison: most of its magnets, ordered alloys and semimetals, every crystal of over 24 atoms, and those with Pr, Nd or a noble gas.", "properties": {"valence offset": {"bar": "missed, with a mean error in a change of 0.92 eV, against a bar of 0.35 and 1.76 for predicting no change", "least_change_taken_as_resolved": "0.95 eV"}, "conduction offset": {"bar": "missed, with a mean error in a change of 0.70 eV, against a bar of 0.35 and 1.42 for predicting no change", "least_change_taken_as_resolved": "0.95 eV"}}}, "known_limit": "Our DFT code often warns that a k-mesh, which is shifted off Γ, lacks the crystal's symmetry. For 107 bulk crystals with that warning, the HSE06 gaps were within 0.1 eV of VASP's. Its effect on the slabs is untested.", "warnings": ["Nothing tests how far the two crystals would react in time, or whether this interface could be grown. Other faces, endings or oxygen contents can give very different values."], "caution": "Some of these results are doubtful; see the notes after them.", "substrate": {"formula": "AlAs", "space_group": "F-43m", "lattice_lengths_A": [5.667, 5.667, 5.667], "face": "(110)", "cells_in_the_ending": 1, "outer_planes_before_relaxing": "AlAs, AlAs at 2.0 Å", "on_the_relaxed_bare_face": "each element's outermost atom lies at a depth of 0.0 Å for As and 0.7 Å for Al", "hse06_gap_eV": 1.98, "r2scan_rvv10_gap_without_spin_orbit_coupling_eV": 1.76, "spin_orbit_coupling_included": true, "bare_ionisation_energy_eV": 5.76, "bare_electron_affinity_eV": 3.78}, "film": {"formula": "AgI", "space_group": "F-43m", "lattice_lengths_A": [6.512, 6.512, 6.512], "face": "(110)", "cells_in_the_ending": 1, "outer_planes_before_relaxing": "AgI, AgI at 2.3 Å", "on_the_relaxed_bare_face": "each element's outermost atom lies at a depth of 0.0 Å for I and 1.2 Å for Ag", "note": "The lattice lengths are the unstrained crystal's, and the bare levels the strained film's.", "hse06_gap_eV": 2.28, "r2scan_rvv10_gap_without_spin_orbit_coupling_eV": 1.75, "spin_orbit_coupling_included": true, "bare_ionisation_energy_eV": 6.18, "bare_electron_affinity_eV": 3.9}, "fit": "3 cells of AgI(110) on 4 of AlAs(110), with [1-1-2] along [1-10], in 90.8 Å² and 120 atoms; the film is strained by +0.5% and +0.5% in the plane and −0.6% along its normal", "values": {"valence_offset_eV": -0.34, "conduction_offset_eV": -0.05, "work_of_separation_J_per_m2": 0.59, "shortest_distance_across_A": 2.49, "interface_dipole_eV": 0.07, "alignment": "between types I and II, as the two conduction edges are nearly level"}, "standard_errors": {}, "definitions": {"valence_offset_eV": "The film's valence edge less the substrate's.", "conduction_offset_eV": "The film's conduction edge less the substrate's.", "work_of_separation_J_per_m2": "The energy to part the interface into two relaxed slabs, with the film still strained.", "shortest_distance_across_A": "The shortest distance between an atom of the substrate and one of the film.", "interface_dipole_eV": "How far joining raises the film's levels against the substrate's, from where a common vacuum level puts them."}, "search": ["the learned potential PET-MAD, with D3's dispersion, relaxed 32 placings, and has a work of separation of 0.56 J/m² for this one", "AlAs ends, before relaxing and in one cell of its face, in AlAs, AlAs at 2.0 Å", "AgI ends, before relaxing and in one cell of its face, in AgI, AgI at 2.3 Å"], "other_endings": [], "bonding": "shortest distance across 2.49 Å (Ag–As, the film's atom first); contacts within 1.17 times their covalent radii and 0.7 Å of both atoms' shortest: Ag–As 4.4 per nm² at 2.49–2.54 Å, I–Al 3.3 per nm² at 2.66–2.71 Å", "structure": {"cell_A": [[8.015, 0.0, 0.0], [0.0, 11.334, 0.0], [0.0, 0.0, 48.0]], "symbols": "Al As Al As Al As Al As Al As Al As Al As Al As Al As Al As Al As Al As Al As Al As Al As Al As Al As Al As Al As Al As Al As Al As Al As Al As Al As Al As Al As Al As Al As Al As Al As Al As Al As Al As Al As Al As Ag I Ag I Ag I Ag I Ag I Ag I Ag I Ag I Ag I Ag I Ag I Ag I Ag I Ag I Ag I Ag I Ag I Ag I Ag I Ag I Ag I Ag I Ag I Ag I", "substrate_atoms": 72, "positions_from_the_learned_potential_A": [[8.01, 10.91, 7.57], [2.0, 4.08, 6.89], [2.0, 2.85, 9.01], [8.01, 1.43, 9.13], [0.0, 11.32, 11.13], [2.0, 4.22, 11.09], [2.0, 2.83, 13.11], [0.0, 1.42, 13.11], [0.0, 0.0, 15.11], [2.0, 4.25, 15.11], [2.0, 2.83, 17.12], [0.0, 1.42, 17.12], [0.0, 11.33, 19.14], [1.99, 4.23, 19.15], [1.99, 2.81, 21.17], [0.01, 1.37, 21.2], [0.01, 11.06, 23.05], [1.96, 4.24, 23.19], [8.01, 5.24, 7.57], [2.0, 9.75, 6.89], [2.0, 8.52, 9.01], [8.01, 7.09, 9.13], [0.0, 5.65, 11.13], [2.0, 9.89, 11.09], [2.0, 8.5, 13.11], [0.0, 7.08, 13.11], [0.0, 5.67, 15.11], [2.0, 9.92, 15.11], [2.0, 8.5, 17.12], [0.0, 7.08, 17.12], [0.0, 5.66, 19.09], [2.01, 9.92, 19.11], [2.06, 8.52, 21.13], [8.01, 7.21, 21.01], [0.01, 5.43, 22.55], [2.06, 9.79, 23.17], [4.0, 10.91, 7.57], [6.01, 4.08, 6.89], [6.01, 2.85, 9.01], [4.01, 1.43, 9.13], [4.01, 11.32, 11.13], [6.01, 4.22, 11.09], [6.01, 2.83, 13.11], [4.01, 1.42, 13.11], [4.01, 0.0, 15.11], [6.01, 4.25, 15.11], [6.01, 2.83, 17.12], [4.01, 1.42, 17.12], [4.0, 0.01, 19.11], [6.02, 4.24, 19.11], [6.03, 2.8, 21.09], [4.01, 1.43, 21.1], [3.99, 11.24, 23.01], [6.05, 4.23, 23.05], [4.0, 5.24, 7.57], [6.01, 9.75, 6.89], [6.01, 8.52, 9.01], [4.01, 7.09, 9.13], [4.01, 5.65, 11.13], [6.01, 9.89, 11.09], [6.01, 8.5, 13.11], [4.01, 7.08, 13.11], [4.01, 5.67, 15.11], [6.01, 9.92, 15.11], [6.01, 8.5, 17.12], [4.01, 7.08, 17.12], [4.01, 5.64, 19.12], [6.0, 9.92, 19.12], [5.94, 8.54, 21.15], [4.01, 7.04, 21.14], [4.02, 5.54, 23.06], [5.96, 9.82, 23.2], [0.29, 4.25, 39.75], [6.34, 2.81, 41.11], [5.11, 3.67, 38.78], [2.38, 2.77, 38.56], [0.94, 3.76, 36.34], [6.29, 2.81, 36.34], [4.95, 3.76, 34.05], [2.29, 2.81, 34.05], [0.94, 3.76, 31.76], [6.29, 2.81, 31.76], [4.95, 3.76, 29.47], [2.29, 2.81, 29.47], [1.15, 3.07, 25.3], [7.06, 3.7, 27.62], [6.36, 2.75, 25.04], [3.84, 1.48, 25.13], [2.96, 8.03, 39.75], [0.99, 6.59, 41.11], [7.78, 7.45, 38.78], [5.05, 6.55, 38.56], [3.61, 7.54, 36.34], [0.95, 6.59, 36.34], [7.62, 7.54, 34.05], [4.96, 6.59, 34.05], [3.61, 7.54, 31.76], [0.95, 6.59, 31.76], [7.62, 7.54, 29.47], [4.96, 6.59, 29.47], [2.44, 7.9, 28.6], [0.28, 7.39, 26.68], [5.92, 8.63, 25.46], [4.16, 6.34, 25.57], [5.63, 0.48, 39.75], [3.66, 10.37, 41.11], [2.44, 11.23, 38.78], [7.72, 10.33, 38.56], [6.28, 11.32, 36.34], [3.62, 10.37, 36.34], [2.28, 11.32, 34.05], [7.63, 10.37, 34.05], [6.28, 11.32, 31.76], [3.62, 10.37, 31.76], [2.28, 11.32, 29.47], [7.63, 10.37, 29.47], [6.01, 1.13, 28.2], [4.12, 10.06, 27.62], [2.56, 8.81, 25.47], [0.03, 0.45, 25.65]], "relaxed_positions_A": [[8.01, 10.91, 7.57], [2.0, 4.08, 6.89], [2.0, 2.85, 9.01], [8.01, 1.43, 9.13], [0.0, 11.32, 11.13], [2.0, 4.22, 11.09], [2.0, 2.83, 13.11], [0.0, 1.42, 13.11], [0.0, 0.0, 15.11], [2.0, 4.25, 15.11], [2.0, 2.83, 17.12], [0.0, 1.42, 17.12], [0.01, 11.34, 19.15], [2.0, 4.23, 19.14], [2.0, 2.83, 21.17], [0.02, 1.38, 21.21], [0.02, 11.08, 23.08], [1.97, 4.27, 23.18], [8.01, 5.24, 7.57], [2.0, 9.75, 6.89], [2.0, 8.52, 9.01], [8.01, 7.09, 9.13], [0.0, 5.65, 11.13], [2.0, 9.89, 11.09], [2.0, 8.5, 13.11], [0.0, 7.08, 13.11], [0.0, 5.67, 15.11], [2.0, 9.92, 15.11], [2.0, 8.5, 17.12], [0.0, 7.08, 17.12], [0.0, 5.66, 19.09], [2.02, 9.93, 19.11], [2.07, 8.53, 21.13], [8.02, 7.22, 21.01], [0.01, 5.46, 22.59], [2.07, 9.8, 23.18], [4.0, 10.91, 7.57], [6.01, 4.08, 6.89], [6.01, 2.85, 9.01], [4.01, 1.43, 9.13], [4.01, 11.32, 11.13], [6.01, 4.22, 11.09], [6.01, 2.83, 13.11], [4.01, 1.42, 13.11], [4.01, 0.0, 15.11], [6.01, 4.25, 15.11], [6.01, 2.83, 17.12], [4.01, 1.42, 17.12], [4.01, 0.02, 19.12], [6.02, 4.24, 19.11], [6.04, 2.81, 21.11], [4.01, 1.44, 21.12], [4.0, 11.25, 23.03], [6.06, 4.24, 23.08], [4.0, 5.24, 7.57], [6.01, 9.75, 6.89], [6.01, 8.52, 9.01], [4.01, 7.09, 9.13], [4.01, 5.65, 11.13], [6.01, 9.89, 11.09], [6.01, 8.5, 13.11], [4.01, 7.08, 13.11], [4.01, 5.67, 15.11], [6.01, 9.92, 15.11], [6.01, 8.5, 17.12], [4.01, 7.08, 17.12], [4.01, 5.65, 19.12], [6.0, 9.93, 19.12], [5.95, 8.55, 21.15], [4.02, 7.06, 21.14], [4.03, 5.55, 23.07], [5.97, 9.83, 23.21], [0.22, 4.27, 39.79], [6.27, 2.82, 41.15], [5.04, 3.69, 38.82], [2.32, 2.78, 38.6], [0.87, 3.78, 36.38], [6.23, 2.83, 36.38], [4.88, 3.78, 34.09], [2.22, 2.83, 34.09], [0.87, 3.78, 31.8], [6.23, 2.83, 31.8], [4.88, 3.78, 29.51], [2.22, 2.83, 29.51], [1.19, 2.94, 25.17], [6.97, 3.63, 27.7], [6.38, 2.78, 25.08], [3.87, 1.48, 25.17], [2.89, 8.05, 39.79], [0.93, 6.6, 41.15], [7.72, 7.46, 38.82], [4.99, 6.56, 38.6], [3.55, 7.56, 36.38], [0.88, 6.61, 36.38], [7.55, 7.56, 34.09], [4.89, 6.61, 34.09], [3.55, 7.56, 31.8], [0.88, 6.61, 31.8], [7.55, 7.56, 29.51], [4.89, 6.61, 29.51], [2.41, 7.89, 28.59], [0.27, 7.36, 26.74], [5.95, 8.58, 25.4], [4.17, 6.33, 25.61], [5.56, 0.49, 39.79], [3.6, 10.38, 41.15], [2.37, 11.24, 38.82], [7.66, 10.34, 38.6], [6.22, 11.33, 36.38], [3.56, 10.38, 36.38], [2.21, 11.33, 34.09], [7.56, 10.38, 34.09], [6.22, 11.33, 31.8], [3.56, 10.38, 31.8], [2.21, 11.33, 29.51], [7.56, 10.38, 29.51], [5.89, 1.06, 28.1], [4.06, 10.08, 27.66], [2.53, 8.75, 25.45], [0.05, 0.42, 25.7]], "largest_force_eV_per_A": 0.062}, "notes_on_the_results": {"warnings": ["The joined cell has rearranged, moving an atom of Ag in AgI by 2.6 Å, and another search could end elsewhere.", "Alone, the slab of AgI has rearranged, moving an atom of Ag by 1.5 Å. Its bare levels are that slab's, and the work is measured against it.", "In the joined cell, through much of the slab of AgI, some distances between neighbours have changed by about 1.1 Å beyond any strain, so it may no longer have the structure that is named."]}, "run_times": ["structure search with the learned potential PET-MAD and D3 (120 atoms): 421 s on 16 vCPUs (AMD EPYC).", "r²SCAN+rVV10 potentials and edges of a bulk crystal in our DFT code, 2 runs (2 atoms): 4 to 6 s each on 16 vCPUs (AMD EPYC).", "HSE06 band edges of a bulk crystal in our DFT code, 2 runs (2 atoms): 6 to 8 s each on 16 vCPUs (AMD EPYC).", "r²SCAN+rVV10 relaxation of a slab in our DFT code, 3 runs (48 to 120 atoms): 70 to 298 s each on 16 vCPUs (Intel Xeon).", "r²SCAN+rVV10 single point of a slab in our DFT code, 3 runs (48 to 120 atoms): 93 to 268 s each on 16 vCPUs (Intel Xeon)."]}